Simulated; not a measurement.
{"formula": "SrLaIr4Ge4", "space_group": "P4/mmm", "property": "Bader charges", "method": {"name": "r²SCAN, with Bader's analysis of the density", "program": "our DFT code", "known_error": "In our tests on over 100 crystals, our DFT code's and VASP's mean charges of an element differed by 0.01 e in the median, and by about 0.3 e at most, in perchlorates, where our DFT code's match a calculation with all the electrons."}, "notes": ["A Bader charge is not an oxidation state: in a salt it's usually smaller, and in an alloy it also counts how the atoms share the space.", "Our own script averages the atoms' charges, and gives any maximum of the density on a bond between two like atoms of a non-metal or metalloid to those atoms.", "Electrons between the atoms, as in an electride, count as an atom's unless the density has a maximum there.", "The values leave out spin–orbit coupling."], "structure": {"cell": {"a": 4.201, "c": 10.664}, "sites": [["Sr", "1a", 0, 0, 0], ["La", "1d", 0.5, 0.5, 0.5], ["Ir", "4i", 0, 0.5, 0.2533], ["Ge", "2g", 0, 0, 0.3728], ["Ge", "2h", 0.5, 0.5, 0.1296]], "relaxed_in": "r²SCAN", "starting_structure": "a guess, made by putting other elements into another crystal's structure, and relaxing or resizing it with learned potentials"}, "values": {"mean_charges_e": {"Sr": 1.4, "La": 1.61, "Ir": -0.85, "Ge": 0.1}, "mean_basin_volumes_Å3": {"Sr": 17.4, "La": 20.6, "Ir": 21.1, "Ge": 16.4}}, "ground_state": {"method": "r²SCAN", "program": "our DFT code", "energy_above_hull_meV_per_atom": 14, "magnetic_order": "none"}, "run_times": {"this_property": ["Our DFT code, r²SCAN single point with Bader charges (10 atoms, 486 k-points): 40 s on 4 vCPUs (AMD EPYC)."]}}